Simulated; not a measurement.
{"formula": "Rb2Li2TiS4", "space_group": "P4_2/mcm", "property": "band gap", "method": {"name": "HSE06, without phonons or spin–orbit coupling, but for the values that name the coupling", "program": "dft", "known_error": "In our tests on 150 semiconductors to which it gave 1 to 4 eV, HSE06 missed the measured gap by 0.3 eV on average, and was up to about 1 eV too narrow in ionic ones."}, "structure": {"cell": {"a": 5.869, "c": 12.936}, "sites": [["Rb", "4i", 0.2677, 0.2677, 0], ["Li", "4e", 0, 0.5, 0.25], ["Ti", "2b", 0, 0, 0.25], ["S", "8o", 0.2245, 0.2245, 0.3483]], "relaxed_in": "r²SCAN+rVV10", "starting_structure": "a guess, made by putting other elements into another crystal's structure, and relaxing or resizing it with learned potentials"}, "values": {"band_gap_eV": 3.32, "gap_type": "indirect", "valence_top_at": "X", "conduction_bottom_at": "Γ", "least_direct_gap_eV": 3.37, "least_direct_gap_at": "X", "band_gap_with_spin_orbit_eV": 3.32}, "ground_state": {"method": "r²SCAN+rVV10", "program": "dft", "energy_above_hull_meV_per_atom": 0, "band_gap_eV": 2.54, "magnetic_order": "none"}, "notes_on_the_results": {"notes": ["Spin–orbit coupling doesn't change the gap in r²SCAN on this structure, and so is taken not to change HSE06's."]}, "run_times": {"this_property": ["HSE06 single point (18 atoms, 32 k-points): 13 s on 16 vCPUs (AMD EPYC).", "r²SCAN single point, 2 runs (18 atoms): 18 s (32 k-points) and 18 s (100 k-points) on 4 vCPUs (Intel Xeon).", "r²SCAN single point with band energies (18 atoms, 32 k-points, bands at 25 k-points): 12 s on 16 vCPUs (Intel Xeon).", "r²SCAN single point with band energies (18 atoms, 32 k-points, bands at 7 k-points): 13 s on 4 vCPUs (Intel Xeon).", "r²SCAN+SOC single point with band energies (18 atoms, 32 k-points, with a search for the band edges over many further k-points): 19 s on 16 vCPUs (Intel Xeon).", "Together these used 15 vCPU-minutes.", "Of these, the runs added for a study of the band edges with spin–orbit coupling (methods run: r²SCAN, r²SCAN+SOC) used 12 vCPU-minutes.", "A calculation may also rest on runs that weren't added for it."]}}